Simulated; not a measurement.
{"material": "Fd-3m ZnAl₂O₄(111) on P3₁21 GeO₂(10-10)", "family": "junctions of semiconductors and insulators", "design": {"substrate": "GeO2 P3_121", "film": "ZnAl2O4", "fit": 1}, "method": "One abrupt interface between two stoichiometric slabs in vacuum, at 0 K, with the film strained to the substrate. Indices are on the axes of each space group's standard setting. Each crystal was relaxed beforehand in r²SCAN+rVV10 in VASP. The learned potential PET-MAD ranked its faces and endings, and with D3 chose the arrangement, and but for magnetic metals and some other magnets set the film's thinning and inner displacements and each slab's far face, which DFT holds as they are. r²SCAN+rVV10 in our DFT code (PAW, 480 eV, dipole correction) relaxed up to 6 Å on each side of the interface, and the same atoms of each slab alone, for up to three pairs of endings. The values are those of the pair whose joined cell has the lowest energy in that DFT, once their unlike far faces are allowed for. The joined cells have the same atoms, and what one far face costs more than another is taken from single points of the same method, on slabs as wide as one repeat of the ending, which have those far faces, as the potential relaxed them, under the same top. Band edges are those of the unstrained bulk crystals in HSE06, plus any spin–orbit shift, lined up by the atoms' potentials in each slab's middle, and followed to the interface along any field there. The spin–orbit shifts of GeO₂ and ZnAl₂O₄ are from r²SCAN in VASP.", "check_against_measurements": {"summary": "The valence offsets were compared with published measurements on 103 pairs, whatever face was measured, and the conduction offsets on 40, many of them derived from measured gaps. They were 0.91 and 0.93 eV off (root mean square). Half of the valence offsets were within 0.38 eV, but 19 missed by over 1 eV, and the worst by 3.9 eV. Sorted afterwards, those with a face that is said to be made neutral by a partly filled plane, or with a warning of a field, did no better than predicting no change, and those with a gap of over 6 eV were about 1.2 eV off. The work and the dipole are unchecked. About a fifth of the library was added after this comparison: most of its magnets, ordered alloys and semimetals, every crystal of over 24 atoms, and those with Pr, Nd or a noble gas.", "properties": {"valence offset": {"bar": "missed, with a mean error in a change of 0.92 eV, against a bar of 0.35 and 1.76 for predicting no change", "least_change_taken_as_resolved": "0.95 eV"}, "conduction offset": {"bar": "missed, with a mean error in a change of 0.70 eV, against a bar of 0.35 and 1.42 for predicting no change", "least_change_taken_as_resolved": "0.95 eV"}}}, "known_limit": "Our DFT code often warns that a k-mesh, which is shifted off Γ, lacks the crystal's symmetry. For 107 bulk crystals with that warning, the HSE06 gaps were within 0.1 eV of VASP's. Its effect on the slabs is untested.", "warnings": ["Nothing tests how far the two crystals would react in time, or whether this interface could be grown. Other faces, endings or oxygen contents can give very different values."], "caution": "Some of these results are doubtful; see the notes after them.", "substrate": {"formula": "GeO2", "space_group": "P3_121", "lattice_lengths_A": [4.927, 4.927, 5.651], "face": "(10-10)", "cells_in_the_ending": 1, "outer_planes_before_relaxing": "O, Ge at 0.4 Å, O at 0.7 Å, O at 1.7 Å", "on_the_relaxed_bare_face": "each element's outermost atom lies at a depth of 0.0 Å for O and 0.9 Å for Ge", "hse06_gap_eV": 5.43, "r2scan_rvv10_gap_without_spin_orbit_coupling_eV": 4.14, "spin_orbit_coupling_included": true, "bare_ionisation_energy_eV": 9.72, "bare_electron_affinity_eV": 4.29}, "film": {"formula": "ZnAl2O4", "space_group": "Fd-3m", "lattice_lengths_A": [8.061, 8.061, 8.061], "face": "(111)", "cells_in_the_ending": 2, "outer_planes_before_relaxing": "Al, Zn₂ at 0.6 Å, O₈ at 1.3 Å, Al₆ at 2.3 Å", "on_the_relaxed_bare_face": "each element's outermost atom lies at a depth of 0.0 Å for Al, 0.5 Å for Zn and 0.7 Å for O", "note": "The lattice lengths are the unstrained crystal's, and the bare levels the strained film's.", "hse06_gap_eV": 6.04, "r2scan_rvv10_gap_without_spin_orbit_coupling_eV": 4.76, "spin_orbit_coupling_included": true, "bare_ionisation_energy_eV": null, "bare_electron_affinity_eV": null}, "fit": "2 cells of ZnAl₂O₄(111) on 2 of GeO₂(10-10), with [1-10] along [0001], in 55.7 Å² and 202 atoms; the film is strained by −0.2% and −0.9% in the plane and +0.4% along its normal", "values": {"valence_offset_eV": 0.86, "conduction_offset_eV": 1.47, "work_of_separation_J_per_m2": null, "shortest_distance_across_A": 1.8, "interface_dipole_eV": null, "alignment": "staggered (type II), with the lower conduction edge in GeO₂ and the higher valence edge in ZnAl₂O₄"}, "standard_errors": {"valence_offset_eV": 0.09, "conduction_offset_eV": 0.09, "interface_dipole_eV": null}, "definitions": {"valence_offset_eV": "The film's valence edge less the substrate's.", "conduction_offset_eV": "The film's conduction edge less the substrate's.", "work_of_separation_J_per_m2": "The energy to part the interface into two relaxed slabs, with the film still strained.", "shortest_distance_across_A": "The shortest distance between an atom of the substrate and one of the film.", "interface_dipole_eV": "How far joining raises the film's levels against the substrate's, from where a common vacuum level puts them.", "standard_errors": "Rough allowances for tied endings, a field in a slab, charge in r²SCAN's bands or a semimetal's gap on the k-mesh. They aren't statistical, and leave out the method's own error."}, "search": ["GeO₂ ends, before relaxing and in one cell of its face, in O, Ge at 0.4 Å, O at 0.7 Å, O at 1.7 Å", "ZnAl₂O₄(111) is made neutral by a partly filled outer plane, and ends, before relaxing and in 2 cells of its face, in Al, Zn₂ at 0.6 Å, O₈ at 1.3 Å, Al₆ at 2.3 Å"], "other_endings": null, "bonding": "shortest distance across 1.80 Å (O–Ge, the film's atom first); contacts within 1.17 times their covalent radii and 0.7 Å of both atoms' shortest: O–Ge 5.4 per nm² at 1.80–1.96 Å, Al–O 3.6 per nm² at 1.82–1.93 Å, Zn–O 3.6 per nm² at 2.02–2.09 Å", "structure": {"cell_A": [[0.0, 5.651, 0.0], [-9.855, 0.0, 0.0], [0.0, 0.0, 53.76]], "symbols": "O O Ge Ge O O O Ge O O O Ge Ge O O O Ge O O O Ge Ge O O O Ge O O O Ge Ge O O O Ge O O O Ge Ge O O O Ge O O O Ge Ge O O O Ge O O O Ge Ge O O O Ge O O O Ge Ge O O O Ge O O O Ge Ge O O O Ge O O O Ge Ge O O O Ge O Al Zn Zn O O O O O O O O Al Al Al Al Al Al O O O O O O O O Zn Zn Al Al Zn Zn O O O O O O O O Al Al Al Al Al Al O O O O O O O O Zn Zn Al Al Zn Zn O O O O O O O O Al Al Al Al Al Al O O O O O O O O Zn Zn Al Al Zn Zn O O O O O O O O Al Al Al Al Al Al O O O O O O O O Zn Zn Al", "substrate_atoms": 90, "positions_from_the_learned_potential_A": [[-3.64, 1.76, 7.35], [-3.05, 4.44, 7.75], [-1.57, 4.08, 8.49], [-3.81, 0.38, 8.23], [-0.53, 5.41, 8.6], [-1.14, 2.59, 9.18], [-3.1, 0.46, 9.9], [-2.22, 1.86, 10.4], [-3.2, 3.27, 10.76], [-1.17, 1.38, 11.71], [-0.55, 4.26, 12.07], [-3.83, 3.77, 12.31], [-1.36, 0.0, 12.76], [-3.02, 5.16, 13.0], [-3.63, 2.37, 13.35], [-0.74, 0.49, 14.32], [-4.66, 1.88, 14.67], [-0.74, 3.28, 15.02], [-3.63, 1.4, 15.99], [-3.02, 4.26, 16.34], [-1.36, 3.77, 16.57], [-3.83, 0.0, 17.03], [-0.56, 5.16, 17.27], [-1.17, 2.37, 17.62], [-3.2, 0.49, 18.58], [-2.2, 1.88, 18.94], [-3.2, 3.28, 19.29], [-1.17, 1.4, 20.26], [-0.56, 4.26, 20.61], [-3.83, 3.77, 20.84], [-1.36, 0.0, 21.3], [-3.02, 5.16, 21.53], [-3.63, 2.37, 21.88], [-0.69, 0.49, 22.85], [-4.57, 1.77, 23.22], [-0.69, 3.17, 23.93], [-3.62, 1.38, 24.59], [-2.74, 4.61, 24.82], [-1.38, 3.75, 25.42], [-3.87, 5.63, 25.74], [-0.28, 5.03, 26.11], [-1.66, 2.68, 26.79], [-3.81, 1.01, 27.16], [-3.35, 2.59, 27.71], [-4.01, 4.1, 27.03], [-8.57, 1.76, 7.35], [-7.98, 4.44, 7.75], [-6.49, 4.08, 8.49], [-8.73, 0.38, 8.23], [-5.45, 5.41, 8.6], [-6.06, 2.59, 9.18], [-8.03, 0.46, 9.9], [-7.14, 1.86, 10.4], [-8.13, 3.27, 10.76], [-6.1, 1.38, 11.71], [-5.48, 4.26, 12.07], [-8.76, 3.77, 12.31], [-6.29, 0.0, 12.76], [-7.95, 5.16, 13.0], [-8.56, 2.37, 13.35], [-5.66, 0.49, 14.32], [-9.59, 1.88, 14.67], [-5.66, 3.28, 15.02], [-8.56, 1.4, 15.99], [-7.95, 4.26, 16.34], [-6.29, 3.77, 16.57], [-8.75, 0.0, 17.03], [-5.49, 5.16, 17.27], [-6.1, 2.37, 17.62], [-8.13, 0.49, 18.58], [-7.13, 1.88, 18.94], [-8.13, 3.28, 19.29], [-6.1, 1.4, 20.26], [-5.49, 4.26, 20.61], [-8.75, 3.77, 20.84], [-6.29, 0.0, 21.3], [-7.95, 5.16, 21.53], [-8.56, 2.37, 21.88], [-5.62, 0.43, 22.83], [-9.59, 1.9, 23.21], [-5.61, 3.15, 23.55], [-8.5, 1.35, 24.49], [-7.88, 4.15, 24.58], [-6.22, 3.73, 25.03], [-8.64, 5.51, 25.31], [-5.61, 5.29, 25.5], [-6.12, 2.5, 26.32], [-7.92, 0.29, 26.92], [-7.4, 1.97, 27.37], [-8.66, 3.11, 27.09], [-7.12, 1.95, 46.41], [-0.63, 1.95, 45.85], [-5.35, 4.78, 45.76], [-1.39, 3.48, 45.36], [-8.59, 1.95, 45.53], [-1.39, 0.41, 45.36], [-6.38, 0.66, 45.55], [-3.64, 4.78, 45.35], [-6.38, 3.24, 45.55], [-3.84, 1.95, 45.27], [-8.71, 4.78, 45.26], [-7.98, 3.43, 44.29], [-5.35, 1.95, 44.28], [-7.98, 0.48, 44.29], [-2.95, 0.54, 44.44], [-0.55, 4.78, 44.44], [-2.95, 3.36, 44.44], [-7.09, 1.95, 43.46], [-2.15, 4.78, 43.37], [-9.45, 0.4, 43.18], [-2.38, 1.95, 43.2], [-9.45, 3.5, 43.18], [-4.57, 3.21, 43.19], [-7.24, 4.78, 43.21], [-4.57, 0.69, 43.19], [-0.59, 1.95, 42.57], [-5.42, 4.78, 42.52], [-3.79, 1.95, 42.0], [-8.77, 4.78, 41.97], [-7.1, 1.95, 41.45], [-2.18, 4.78, 41.47], [-8.01, 3.52, 40.75], [-5.28, 1.96, 40.75], [-8.02, 0.38, 40.75], [-3.08, 0.7, 40.75], [-0.36, 4.78, 40.75], [-3.09, 3.21, 40.75], [-0.53, 1.96, 40.61], [-5.46, 4.78, 40.61], [-4.64, 3.37, 39.64], [-2.18, 1.95, 39.65], [-4.64, 0.54, 39.64], [-9.57, 0.54, 39.64], [-7.1, 4.78, 39.65], [-9.57, 3.37, 39.64], [-3.82, 1.95, 38.68], [-8.75, 4.78, 38.68], [-6.2, 0.38, 38.54], [-8.92, 1.95, 38.54], [-6.19, 3.53, 38.54], [-1.27, 3.21, 38.54], [-3.99, 4.78, 38.54], [-1.26, 0.7, 38.54], [-7.1, 1.96, 37.88], [-2.18, 4.78, 37.88], [-0.53, 1.95, 37.31], [-5.46, 4.78, 37.31], [-3.82, 1.95, 36.74], [-8.74, 4.78, 36.74], [-4.73, 3.52, 36.08], [-2.0, 1.96, 36.08], [-4.73, 0.38, 36.08], [-9.65, 0.7, 36.08], [-6.93, 4.78, 36.08], [-9.66, 3.21, 36.08], [-7.1, 1.96, 35.94], [-2.18, 4.78, 35.94], [-1.35, 3.37, 34.97], [-8.75, 1.95, 34.98], [-1.36, 0.54, 34.97], [-6.28, 0.54, 34.97], [-3.82, 4.78, 34.98], [-6.28, 3.37, 34.97], [-0.53, 1.95, 34.01], [-5.46, 4.78, 34.01], [-2.91, 0.38, 33.87], [-5.64, 1.95, 33.87], [-2.91, 3.53, 33.87], [-7.84, 3.21, 33.87], [-0.71, 4.78, 33.87], [-7.83, 0.7, 33.87], [-3.81, 1.96, 33.22], [-8.76, 4.79, 33.22], [-7.1, 1.94, 32.64], [-2.18, 4.78, 32.65], [-0.54, 1.94, 32.07], [-5.46, 4.78, 32.03], [-1.43, 3.52, 31.48], [-8.57, 1.95, 31.36], [-1.46, 0.4, 31.4], [-6.45, 0.69, 31.41], [-3.63, 4.72, 31.5], [-6.38, 3.17, 31.34], [-3.78, 1.93, 31.3], [-8.76, 4.81, 31.27], [-7.96, 3.39, 30.36], [-5.39, 1.87, 30.32], [-7.95, 0.5, 30.29], [-3.05, 0.47, 30.24], [-0.63, 4.78, 30.31], [-2.98, 3.36, 30.39], [-7.12, 1.88, 29.14], [-2.22, 4.73, 29.39], [-9.5, 0.39, 29.1], [-2.33, 1.99, 29.19], [-9.55, 3.52, 29.34], [-4.53, 3.08, 29.21], [-7.28, 4.69, 29.16], [-4.69, 0.46, 29.52], [-0.52, 2.02, 28.4], [-5.28, 4.73, 28.46], [-8.79, 4.66, 28.08]], "relaxed_positions_A": [[-3.64, 1.76, 7.35], [-3.05, 4.44, 7.75], [-1.57, 4.08, 8.49], [-3.81, 0.38, 8.23], [-0.53, 5.41, 8.6], [-1.14, 2.59, 9.18], [-3.1, 0.46, 9.9], [-2.22, 1.86, 10.4], [-3.2, 3.27, 10.76], [-1.17, 1.38, 11.71], [-0.55, 4.26, 12.07], [-3.83, 3.77, 12.31], [-1.36, 0.0, 12.76], [-3.02, 5.16, 13.0], [-3.63, 2.37, 13.35], [-0.74, 0.49, 14.32], [-4.66, 1.88, 14.67], [-0.74, 3.28, 15.02], [-3.63, 1.4, 15.99], [-3.02, 4.26, 16.34], [-1.36, 3.77, 16.57], [-3.83, 0.0, 17.03], [-0.56, 5.16, 17.27], [-1.17, 2.37, 17.62], [-3.2, 0.49, 18.58], [-2.2, 1.88, 18.94], [-3.2, 3.28, 19.29], [-1.17, 1.4, 20.26], [-0.56, 4.26, 20.61], [-3.83, 3.77, 20.84], [-1.36, 0.0, 21.3], [-3.02, 5.16, 21.53], [-3.63, 2.37, 21.88], [-0.69, 0.49, 22.84], [-4.57, 1.77, 23.23], [-0.72, 3.17, 23.9], [-3.61, 1.37, 24.58], [-2.77, 4.59, 24.8], [-1.4, 3.75, 25.41], [-3.88, 5.62, 25.75], [-0.31, 5.04, 26.05], [-1.65, 2.69, 26.79], [-3.82, 1.02, 27.14], [-3.35, 2.6, 27.72], [-4.01, 4.11, 27.03], [-8.57, 1.76, 7.35], [-7.98, 4.44, 7.75], [-6.49, 4.08, 8.49], [-8.73, 0.38, 8.23], [-5.45, 5.41, 8.6], [-6.06, 2.59, 9.18], [-8.03, 0.46, 9.9], [-7.14, 1.86, 10.4], [-8.13, 3.27, 10.76], [-6.1, 1.38, 11.71], [-5.48, 4.26, 12.07], [-8.76, 3.77, 12.31], [-6.29, 0.0, 12.76], [-7.95, 5.16, 13.0], [-8.56, 2.37, 13.35], [-5.66, 0.49, 14.32], [-9.59, 1.88, 14.67], [-5.66, 3.28, 15.02], [-8.56, 1.4, 15.99], [-7.95, 4.26, 16.34], [-6.29, 3.77, 16.57], [-8.75, 0.0, 17.03], [-5.49, 5.16, 17.27], [-6.1, 2.37, 17.62], [-8.13, 0.49, 18.58], [-7.13, 1.88, 18.94], [-8.13, 3.28, 19.29], [-6.1, 1.4, 20.26], [-5.49, 4.26, 20.61], [-8.75, 3.77, 20.84], [-6.29, 0.0, 21.3], [-7.95, 5.16, 21.53], [-8.56, 2.37, 21.88], [-5.62, 0.43, 22.82], [-9.59, 1.9, 23.22], [-5.62, 3.15, 23.53], [-8.5, 1.35, 24.48], [-7.88, 4.16, 24.54], [-6.23, 3.73, 25.02], [-8.65, 5.5, 25.3], [-5.62, 5.29, 25.48], [-6.12, 2.48, 26.28], [-7.95, 0.31, 26.92], [-7.4, 1.99, 27.35], [-8.62, 3.16, 27.06], [-7.11, 1.95, 46.42], [-0.62, 1.95, 45.86], [-5.34, 4.77, 45.76], [-1.38, 3.48, 45.36], [-8.59, 1.95, 45.54], [-1.38, 0.41, 45.36], [-6.37, 0.66, 45.55], [-3.64, 4.78, 45.35], [-6.38, 3.24, 45.55], [-3.84, 1.95, 45.28], [-8.7, 4.77, 45.26], [-7.97, 3.42, 44.29], [-5.34, 1.95, 44.28], [-7.97, 0.48, 44.29], [-2.94, 0.54, 44.44], [-0.54, 4.77, 44.45], [-2.94, 3.36, 44.44], [-7.09, 1.95, 43.47], [-2.14, 4.77, 43.37], [-9.44, 0.4, 43.18], [-2.37, 1.95, 43.21], [-9.44, 3.5, 43.18], [-4.57, 3.21, 43.19], [-7.23, 4.78, 43.21], [-4.57, 0.69, 43.19], [-0.58, 1.95, 42.57], [-5.41, 4.77, 42.53], [-3.79, 1.95, 42.0], [-8.76, 4.78, 41.98], [-7.09, 1.95, 41.46], [-2.17, 4.77, 41.48], [-8.0, 3.52, 40.75], [-5.28, 1.96, 40.75], [-8.01, 0.38, 40.75], [-3.08, 0.69, 40.75], [-0.35, 4.78, 40.75], [-3.08, 3.2, 40.75], [-0.53, 1.95, 40.61], [-5.45, 4.78, 40.61], [-4.63, 3.36, 39.65], [-2.17, 1.95, 39.65], [-4.63, 0.54, 39.65], [-9.56, 0.54, 39.65], [-7.1, 4.78, 39.65], [-9.56, 3.36, 39.65], [-3.81, 1.95, 38.68], [-8.74, 4.77, 38.68], [-6.19, 0.38, 38.55], [-8.91, 1.95, 38.55], [-6.18, 3.53, 38.54], [-1.26, 3.21, 38.55], [-3.99, 4.77, 38.55], [-1.26, 0.7, 38.54], [-7.1, 1.95, 37.88], [-2.17, 4.78, 37.88], [-0.53, 1.95, 37.31], [-5.45, 4.78, 37.31], [-3.81, 1.95, 36.74], [-8.74, 4.77, 36.74], [-4.72, 3.52, 36.08], [-1.99, 1.96, 36.08], [-4.72, 0.38, 36.08], [-9.65, 0.69, 36.08], [-6.92, 4.78, 36.08], [-9.65, 3.2, 36.08], [-7.1, 1.95, 35.94], [-2.17, 4.78, 35.94], [-1.35, 3.36, 34.98], [-8.74, 1.95, 34.98], [-1.35, 0.54, 34.98], [-6.27, 0.54, 34.98], [-3.81, 4.78, 34.98], [-6.28, 3.36, 34.98], [-0.53, 1.95, 34.01], [-5.45, 4.77, 34.01], [-2.91, 0.38, 33.88], [-5.63, 1.95, 33.88], [-2.9, 3.53, 33.87], [-7.83, 3.21, 33.88], [-0.7, 4.77, 33.88], [-7.83, 0.7, 33.87], [-3.8, 1.96, 33.23], [-8.75, 4.78, 33.23], [-7.1, 1.94, 32.64], [-2.18, 4.78, 32.66], [-0.53, 1.93, 32.08], [-5.45, 4.77, 32.04], [-1.42, 3.51, 31.47], [-8.56, 1.95, 31.35], [-1.46, 0.39, 31.4], [-6.44, 0.69, 31.41], [-3.62, 4.72, 31.5], [-6.37, 3.17, 31.34], [-3.77, 1.93, 31.3], [-8.76, 4.81, 31.27], [-7.95, 3.39, 30.36], [-5.38, 1.86, 30.32], [-7.94, 0.5, 30.3], [-3.04, 0.46, 30.24], [-0.62, 4.77, 30.31], [-2.97, 3.35, 30.39], [-7.13, 1.89, 29.13], [-2.2, 4.72, 29.38], [-9.5, 0.38, 29.11], [-2.33, 1.99, 29.19], [-9.54, 3.51, 29.33], [-4.52, 3.08, 29.21], [-7.27, 4.7, 29.16], [-4.68, 0.47, 29.51], [-0.53, 2.01, 28.42], [-5.29, 4.73, 28.47], [-8.77, 4.66, 28.09]], "largest_force_eV_per_A": 0.022}, "notes_on_the_results": {"warnings": ["The slab of GeO₂ carries a field, by which its levels are put 0.45 eV higher at the interface than in its middle. The values are less sure for that.", "Alone, the slab of GeO₂ has states deep in its gap, as a face that isn't fully reconstructed does. Its bare levels, the dipole and the work may therefore be far from a real surface's, and so may the line-up where the crystals hardly bond.", "The slab of ZnAl₂O₄ carries a field, by which its levels are put 0.36 eV lower at the interface than in its middle. The values are less sure for that.", "Alone, the slab of ZnAl₂O₄ has states deep in its gap, as a face that isn't fully reconstructed does. Its bare levels, the dipole and the work may therefore be far from a real surface's, and so may the line-up where the crystals hardly bond.", "The joined cell has rearranged, moving an atom of O in GeO₂ by 1.4 Å, and another search could end elsewhere.", "Alone, the slab of GeO₂ has rearranged, moving an atom of Ge by 1.6 Å. Its bare levels are that slab's, and the work is measured against it.", "The comparison with measurements ranked the pairs of endings by their works of separation less the learned potential's costs of cutting their faces, and wasn't repeated with this ranking."], "why_null": "Values of bare_ionisation_energy_eV, bare_electron_affinity_eV, work_of_separation_J_per_m2, interface_dipole_eV and other_endings that aren't known to be sound are left out."}, "run_times": ["structure search with the learned potential PET-MAD and D3 (202 atoms): 876 s on 16 vCPUs (AMD EPYC).", "r²SCAN+rVV10 potentials and edges of a bulk crystal in our DFT code, 2 runs (9 to 14 atoms): 4 to 7 s each on 16 vCPUs (AMD EPYC).", "HSE06 band edges of a bulk crystal in our DFT code, 2 runs (9 to 14 atoms): 9 s each on 16 vCPUs (AMD EPYC).", "r²SCAN+rVV10 relaxation of a slab in our DFT code, 5 runs (90 to 202 atoms): 69 to 1,041 s each on 16 vCPUs (Intel Xeon).", "r²SCAN+rVV10 single point of a slab in our DFT code, 5 runs (90 to 202 atoms): 47 to 198 s each on 16 vCPUs (AMD EPYC, Intel Xeon).", "r²SCAN+rVV10 single points of two or three slabs that differ in their far faces, for the ranking, in our DFT code (45 to 54 atoms): 182 s on 16 vCPUs (Intel Xeon).", "HSE06 band edges of GeO₂, at listed points and over the zone, in our DFT code (9 atoms): 12 s on 16 vCPUs (Intel Xeon).", "HSE06 band edges of ZnAl₂O₄, at listed points and over the zone, in our DFT code (14 atoms): 14 s on 16 vCPUs (Intel Xeon)."]}